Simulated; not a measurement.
{"formula": "Y3Sc3IrGe2", "space_group": "Amm2", "property": "orbital make-up of the electronic states", "method": {"name": "r²SCAN, with Löwdin's projections of the states", "program": "our DFT code", "known_error": "In our tests on 61 crystals, our DFT code and VASP agreed within 0.05 eV on a centre and 1 point on a share nine times in ten, but another choice of orbitals often changes a share by 10 to 60% of itself, and typically moves a centre by 0.1 eV, or by 0.3 for an early metal's d and 0.7 for a metal's p."}, "notes": ["Our DFT code projects the states on free atoms' orbitals, made orthogonal by Löwdin's method, and our own script averages over energy, so counts and shares are approximate.", "A shell's centre is the mean energy of the middle 80% of its filled states, over all its element's atoms, and its marks are the means around their 10% and 90% points. Its count includes its share of the bonds, so a formally empty shell has one too.", "Energies are from the Fermi level, and states are counted down to −12 eV, or −17 for Y 4d, Sc 3d, Ge 4s and Ge 4p. A shell may have gaps between its marks, so its centre is a mean and needn't be a level. Weight in a distant band can pull a mark far out, and the centre too.", "Densities of states are of both spins, and are converged to about 5%, except beside narrow peaks and in dips. Those at the Fermi level are averaged over about 0.1 eV, so beside a steep edge they take in its tail.", "The rest of the states lies in shells that aren't named, such as most elements' outer s, or in no orbital, as between the atoms. Most metals' empty p shells aren't projected on, so their neighbours' counts and shares take in part of that weight.", "The d shells of Y and Sc are wide enough to take in part of the neighbours' states, so their weight in the filled states and at the Fermi level can be too high.", "These states are calculated without spin–orbit coupling, which would split Ir 5d."], "caution": "The crystal's structure or ground state is in some doubt; see the notes after the results.", "structure": {"cell": {"a": 4.192, "b": 13.043, "c": 7.524}, "sites": [["Y", "2a", 0, 0, 0], ["Y", "4d", 0, 0.2059, 0.3819], ["Sc", "2b", 0.5, 0, 0.3544], ["Sc", "4e", 0.5, 0.1222, 0.7039], ["Ir", "2a", 0, 0, 0.6028], ["Ge", "4e", 0.5, 0.1648, 0.087]], "relaxed_in": "r²SCAN", "starting_structure": "a guess, made by putting other elements into another crystal's structure, and relaxing or resizing it with learned potentials"}, "values": {"filled_shells": {"Y 4d": {"electrons_per_atom": 2.1, "centre_eV": -1.81, "lower_mark_eV": -5.4, "upper_mark_eV": -0.3}, "Sc 3d": {"electrons_per_atom": 1.7, "centre_eV": -1.74, "lower_mark_eV": -3.8, "upper_mark_eV": -0.2}, "Ir 5d": {"electrons_per_atom": 8.0, "centre_eV": -2.93, "lower_mark_eV": -3.5, "upper_mark_eV": -2.3}, "Ge 4s": {"electrons_per_atom": 1.4, "centre_eV": -8.38, "lower_mark_eV": -8.9, "upper_mark_eV": -6.9}, "Ge 4p": {"electrons_per_atom": 3.4, "centre_eV": -2.13, "lower_mark_eV": -3.5, "upper_mark_eV": -0.8}}, "states_at_the_fermi_level_per_eV_per_atom": 0.48, "mean_states_per_eV_per_atom_in_ranges_from_the_fermi_level": {"−1.5 to 0 eV": 0.62, "−0.3 to 0 eV": 0.73, "0 to 0.3 eV": 0.3, "0 to 1.5 eV": 0.89}, "shares_at_the_fermi_level_percent": {"Sc 3d": 45, "Y 4d": 33, "Ge 4p": 7, "Ir 5d": 3, "the rest": 12}, "states_at_the_fermi_level_per_eV_per_atom_of_its_element": {"Y 4d": 0.47, "Sc 3d": 0.65, "Ir 5d": 0.13, "Ge 4s": 0.006, "Ge 4p": 0.14}}, "ground_state": {"method": "r²SCAN", "program": "our DFT code", "energy_above_hull_meV_per_atom": 0, "magnetic_order": "antiferromagnetic"}, "notes_on_the_results": {"notes": ["Within 1.5 eV of the Fermi level the density of states, per eV and atom and averaged over about 0.1 eV, is highest (1.35) at +0.90 eV. It stays above half of that from +0.33 to +1.33 eV. Within 1.5 eV of the Fermi level it is lowest (0.27) at +0.15 eV.", "The remaining notes are on the crystal's structure and ground state.", "The crystal's relaxation began in space group P-62m with 9 atoms in the primitive cell, and didn't keep that symmetry.", "Only some starts reach its moments, and DFT often gives such a metal moments that the real one lacks, so this one's may not be real."]}, "run_times": {"this_property": ["Our DFT code, r²SCAN single point with density of states (18 atoms, 135 k-points, 720-point k-mesh for the density of states, spin-polarised): 2.3 min on 16 vCPUs (AMD EPYC)."]}}